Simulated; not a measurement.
{"formula": "CoV4S8", "space_group": "P6_3/mmc", "property": "magnetic ground state among collinear orders", "method": {"name": "r²SCAN", "program": "dft", "known_error": "On metals of V to Ni other than oxides and halides in our tests, it told rightly whether a magnet has a net moment or is an antiferromagnet in 82 of 96, made strong magnets' net moments 14% too large on average, and gave moments to 13 of 22 that have no magnetic order. Its competing phases and elements may have used any of our builds. Put on one zero, their energies agreed within 0.13 meV per atom in nine of ten, but about one magnetic run in fifty ended in another state."}, "notes": ["The moments are spins alone, and a site's is that within a sphere whose radius is about 0.4 of its atom's shortest bond.", "A label such as V1 counts that element's sites, in the structure's order.", "Plain r²SCAN's moments in the antiferromagnetic metals that we tested were about right where the measured ones are large, but 1 to 2 μB too high where those are about 2 μB or less. Plain r²SCAN also gives moments, small or large, to many metals that have no magnetic order."], "caution": "Some of these results are doubtful; see the notes after them.", "structure": {"cell": {"a": 6.413, "c": 11.809}, "sites": [["Co", "2a", 0, 0, 0], ["V", "2b", 0, 0, 0.25], ["V", "6h", 0.4937, 0.9874, 0.25], ["S", "4f", "1/3", "2/3", 0.1233], ["S", "12k", 0.1666, 0.3332, 0.627]], "relaxed_in": "r²SCAN", "starting_structure": "a guess, made by putting other elements into another crystal's structure, and relaxing or resizing it with learned potentials"}, "values": {"magnetic_order": "antiferromagnetic", "kind_of_order_is_decided_in_this_method": false, "net_moment_μB_per_formula_unit": 0.0, "site_moments_μB": {"Co": [2.13, -2.13], "V1": [0.51, -0.51], "V2": [0.79, -0.79, 0.28, -0.28], "S1": [0.03, -0.03], "S2": [0.08, -0.08, 0.0]}, "list_of_orders": [{"order": "parallel spins on Co with V1 and V2 opposed", "energy_meV_per_magnetic_atom": -2.8}, {"order": "spins opposed in 2/3 of the V2–V2 pairs at 3.05 Å, 2/3 at 3.34 Å, half of the Co–V2 pairs at 4.34 Å and 1/3 of the V2–V2 pairs at 5.87 Å (0.4 μB on only 3/4 of the V)", "energy_meV_per_magnetic_atom": -1.7}, {"order": "spins opposed in 2/3 of the V2–V2 pairs at 3.05 Å, 2/3 at 3.34 Å, half of the Co–V2 pairs at 4.34 Å and none of the V2–V2 pairs at 5.87 Å (0.3 μB on only 3/4 of the V)", "energy_meV_per_magnetic_atom": -1.7}, {"order": "the ground state's order (spins opposed in 2/3 of the V2–V2 pairs at 3.05 Å, none at 3.34 Å, 2/3 of the Co–V2 pairs at 4.34 Å and 2/3 of the V2–V2 pairs at 5.87 Å)", "energy_meV_per_magnetic_atom": -1.1}, {"order": "parallel spins on Co with V1 opposed (0.2 μB on V)", "energy_meV_per_magnetic_atom": 0}]}, "ground_state": {"method": "r²SCAN", "program": "dft", "energy_above_hull_meV_per_atom": 42}, "notes_on_the_results": {"notes": ["By their coarse meshes of k-points, the list's energies can be several meV off.", "Another structure of this formula, one built by analogy in space group P-1, lies 21 meV per atom below the crystal.", "The magnetic order is undecided, since the lowest states are too close to rank with confidence. One of them has a net moment of 1.2 μB per formula unit, and the values are for another. Spins are opposed in all of the Co–V1 pairs at 2.95 Å and in none of the V2–V2 pairs at 3.09 Å.", "This is the lowest state found from 79 collinear starts. The list's distances and energies, per magnetic atom, are from rougher runs with fewer k-points, on the structure relaxed from parallel spins. With the two compared states relaxed and with the full k-points, this state lies 2.8 meV per magnetic atom below the state whose large Co spins are parallel. The list leaves out further states, from −1.5 up. The atoms that count as magnetic here are all of the Co and 3/4 of the V.", "In its magnetic order, a distortion shifts atoms by up to 0.06 Å, which is averaged out in the structure that is given.", "The ground state's bands, in r²SCAN, touch or overlap only slightly, and that functional can close a real gap."]}}